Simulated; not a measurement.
{"formula": "Li3SrTcN3", "space_group": "R-3", "property": "orbital make-up of the electronic states", "method": {"name": "r²SCAN, with Löwdin's projections of the states", "program": "our DFT code", "known_error": "In our tests on 61 crystals, our DFT code and VASP agreed within 0.05 eV on a centre and 1 point on a share nine times in ten, but another choice of orbitals often changes a share by 10 to 60% of itself, and typically moves a centre by 0.1 eV, or by 0.3 for an early metal's d and 0.7 for a metal's p."}, "notes": ["Our DFT code projects the states on free atoms' orbitals, made orthogonal by Löwdin's method, and our own script averages over energy, so counts and shares are approximate.", "A shell's centre is the mean energy of the middle 80% of its filled states, over all its element's atoms, and its marks are the means around their 10% and 90% points. Its count includes its share of the bonds, so a formally empty shell has one too.", "What a shell has below the lowest energy that is counted, as in the 2s bands of N, O and F, is left out, so its count can be short.", "Energies are from the valence-band top, and states are counted down to −12 eV. A shell may have gaps between its marks, so its centre is a mean and needn't be a level. Weight in a distant band can pull a mark far out, and the centre too.", "The shares of the highest filled and the lowest empty state are means over any states that are degenerate with them. Those within 0.3 eV can differ, since a flatter band nearby can outweigh that state.", "The rest of the states lies in shells that aren't named, such as most elements' outer s, or in no orbital, as between the atoms. Most metals' empty p shells aren't projected on, so their neighbours' counts and shares take in part of that weight.", "The empty d shell of Sr is projected on for the shares, and not for the counts.", "The d shell of Sr is wide enough to take in part of the neighbours' states, so its weight in the filled states can be too high."], "structure": {"cell": {"a": 5.895, "c": 19.234}, "sites": [["Li", "18f", 0.0255, 0.3933, 0.3684], ["Sr", "6c", 0, 0, 0.1627], ["Tc", "6c", 0, 0, 0.4395], ["N", "18f", 0.0029, 0.3044, 0.5919]], "relaxed_in": "r²SCAN", "starting_structure": "a guess, made by putting other elements into another crystal's structure, and relaxing or resizing it with learned potentials"}, "values": {"filled_shells": {"Tc 4d": {"electrons_per_atom": 5.3, "centre_eV": -4.38, "lower_mark_eV": -5.4, "upper_mark_eV": -1.0}, "N 2p": {"electrons_per_atom": 4.5, "centre_eV": -3.47, "lower_mark_eV": -5.2, "upper_mark_eV": -1.5}}, "shares_within_0.3_eV_of_the_valence_band_top_percent": {"N 2p": 54, "Tc 4d": 33, "Sr 4d": 7, "the rest": 7}, "shares_within_0.3_eV_of_the_conduction_band_bottom_percent": {"Tc 4d": 54, "N 2p": 30, "Sr 4d": 6, "the rest": 11}, "shares_of_the_highest_filled_state_percent": {"N 2p": 56, "Tc 4d": 35, "Sr 4d": 4, "the rest": 6}, "shares_of_the_lowest_empty_state_percent": {"Tc 4d": 54, "N 2p": 27, "Sr 4d": 7, "the rest": 12}}, "ground_state": {"method": "r²SCAN", "program": "our DFT code", "energy_above_hull_meV_per_atom": 0, "magnetic_order": "none"}, "notes_on_the_results": {"notes": ["The remaining notes are on the crystal's structure and ground state.", "At its size, the gap in r²SCAN is typically 20 to 40% too narrow, by our tests, and can be under half the real one."]}, "run_times": {"this_property": ["Our DFT code, r²SCAN single point with density of states, 2 runs (16 atoms, 5×5×5 k-mesh, 11×11×11 k-mesh for the density of states): 12 to 27 s each on 16 vCPUs.", "Of these, the runs added for the analysis of the shells (methods run: r²SCAN) used 3.2 vCPU-minutes.", "Of these, the runs added for the analysis of the band edges (methods run: r²SCAN) used 7.2 vCPU-minutes.", "A calculation may also rest on runs that weren't added for it."]}}